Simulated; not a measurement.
{"material": "amorphous Mg₅₅Si₃₆Ti₉ oxide", "family": "silicate, aluminate and oxynitride glasses", "design": {"Al": 0, "Mg": 55, "Sr": 0, "La": 0, "Y": 0, "Sc": 0, "Ta": 0, "Ti": 9, "nitrogen": 0}, "nominal_atomic_percent": {"Mg": 22.45, "Si": 14.69, "Ti": 3.67, "O": 59.18}, "method": "One small cell of this glass, which a learned potential quenched from the melt. r²SCAN in the DFT code relaxed the atoms without spin, in a cell whose volume the potential had set, and HSE06 was run on the result. A gap lies between a cell's highest filled and lowest empty levels at Γ, so tail and defect states count. The formation energy is from the elements' crystals and O₂ and N₂ molecules, with no correction. The quench is many orders of magnitude faster than any real melt's, and the glass has no hydrogen or pores, so a deposited film may be denser or lighter. This composition may crystallise or unmix when it is really melted.", "check_against_measurements": "None of these values has been checked against measurements.", "atoms_in_the_cell": {"Mg": 18, "O": 48, "Si": 12, "Ti": 3}, "shows_crystalline_order": false, "formation_energy_ev_per_atom": -2.955, "r2scan_gap_ev": 2.775, "hse06_gap_ev": 4.109, "relaxation": {"converged": true, "steps": 6, "energy_change_ev": -0.128, "largest_force_left_ev_per_angstrom": 0.051}, "structure_from_the_learned_potential": {"cubic_cell_side_angstrom": 9.987, "positions_angstrom": {"Mg": [[3.451, 2.77, 5.587], [1.626, 0.841, 2.277], [9.702, 1.008, 9.852], [4.398, 0.524, 2.958], [6.027, 5.218, 1.623], [6.824, 8.135, 3.812], [1.499, 5.591, 4.439], [6.343, 3.307, 3.921], [8.498, 2.751, 1.893], [7.777, 9.272, 7.737], [5.125, 0.551, 8.33], [9.128, 8.157, 2.134], [1.129, 4.413, 7.454], [0.852, 6.761, 0.206], [0.663, 2.741, 4.728], [4.03, 7.686, 5.295], [6.724, 3.273, 8.953], [1.804, 7.317, 7.09]], "O": [[8.329, 6.754, 3.427], [0.119, 2.776, 0.751], [3.013, 3.635, 7.224], [2.33, 8.724, 5.87], [2.485, 2.809, 9.636], [2.568, 3.874, 4.241], [8.387, 9.29, 3.719], [0.012, 1.476, 3.243], [3.634, 7.487, 1.377], [4.049, 0.533, 6.609], [7.221, 1.993, 0.466], [2.037, 1.398, 5.34], [0.938, 5.876, 6.262], [0.226, 2.911, 6.712], [4.802, 4.143, 2.727], [5.217, 9.426, 4.439], [6.365, 7.239, 1.331], [2.919, 6.866, 3.868], [3.835, 9.51, 9.468], [4.94, 2.447, 8.728], [5.341, 7.19, 9.016], [7.51, 4.778, 5.035], [6.568, 9.521, 9.362], [7.448, 1.793, 3.316], [0.974, 4.95, 9.416], [2.193, 4.34, 1.715], [1.046, 7.493, 2.056], [4.041, 4.923, 9.213], [7.67, 2.959, 7.359], [1.677, 7.976, 8.926], [6.002, 7.09, 5.278], [7.567, 4.375, 2.556], [5.735, 9.891, 1.641], [3.213, 2.019, 2.5], [2.777, 9.385, 2.895], [9.039, 0.772, 8.048], [7.742, 7.213, 7.685], [1.367, 0.158, 0.45], [8.928, 7.167, 0.323], [8.533, 9.876, 1.084], [8.791, 1.223, 5.514], [5.179, 2.043, 4.916], [1.893, 0.396, 7.898], [6.452, 0.22, 6.722], [6.996, 5.015, 9.86], [3.669, 6.7, 7.047], [9.898, 4.5, 3.829], [5.785, 5.182, 7.332]], "Si": [[1.383, 3.731, 0.42], [7.041, 0.397, 0.728], [2.202, 9.481, 9.241], [3.655, 3.396, 8.672], [8.624, 0.869, 3.938], [2.414, 0.243, 6.363], [2.55, 7.813, 2.6], [5.386, 0.567, 5.597], [8.438, 5.182, 3.705], [3.254, 3.62, 2.76], [4.614, 6.014, 8.127], [8.883, 2.015, 6.968]], "Ti": [[7.359, 6.736, 9.597], [5.01, 8.326, 0.562], [6.997, 6.078, 6.321]]}}, "structure_relaxed_by_dft": {"cubic_cell_side_angstrom": 9.987, "positions_angstrom": {"Mg": [[3.436, 2.759, 5.605], [1.629, 0.862, 2.265], [9.698, 1.004, 9.83], [4.407, 0.539, 2.953], [6.001, 5.216, 1.597], [6.87, 8.161, 3.94], [1.47, 5.601, 4.439], [6.334, 3.296, 3.899], [8.529, 2.772, 1.886], [7.781, 9.245, 7.734], [5.12, 0.543, 8.337], [9.121, 8.142, 2.157], [1.123, 4.444, 7.443], [0.855, 6.755, 0.215], [0.628, 2.733, 4.759], [4.012, 7.671, 5.315], [6.748, 3.242, 8.967], [1.771, 7.326, 7.081]], "O": [[8.3, 6.766, 3.462], [0.134, 2.782, 0.722], [3.015, 3.647, 7.234], [2.343, 8.727, 5.874], [2.517, 2.814, 9.657], [2.558, 3.883, 4.255], [8.413, 9.306, 3.76], [9.984, 1.505, 3.201], [3.66, 7.513, 1.393], [4.046, 0.568, 6.618], [7.282, 1.963, 0.445], [2.025, 1.392, 5.324], [0.897, 5.898, 6.247], [0.229, 2.928, 6.747], [4.778, 4.163, 2.726], [5.207, 9.401, 4.451], [6.375, 7.211, 1.292], [2.921, 6.872, 3.857], [3.812, 9.502, 9.455], [4.959, 2.455, 8.719], [5.355, 7.192, 8.991], [7.501, 4.763, 5.028], [6.576, 9.529, 9.351], [7.431, 1.782, 3.275], [1.007, 4.964, 9.409], [2.171, 4.354, 1.73], [1.062, 7.498, 2.058], [4.061, 4.931, 9.214], [7.671, 2.944, 7.381], [1.647, 7.98, 8.921], [6.026, 7.098, 5.375], [7.544, 4.381, 2.547], [5.747, 9.87, 1.631], [3.217, 2.034, 2.496], [2.778, 9.401, 2.902], [9.036, 0.748, 8.015], [7.784, 7.173, 7.695], [1.361, 0.162, 0.446], [8.925, 7.097, 0.368], [8.542, 9.832, 1.091], [8.799, 1.338, 5.466], [5.164, 2.015, 4.881], [1.871, 0.395, 7.886], [6.457, 0.195, 6.696], [7.016, 4.984, 9.854], [3.638, 6.691, 7.054], [9.87, 4.505, 3.813], [5.778, 5.193, 7.32]], "Si": [[1.399, 3.741, 0.409], [7.063, 0.375, 0.725], [2.181, 9.483, 9.227], [3.667, 3.402, 8.679], [8.626, 0.897, 3.916], [2.411, 0.249, 6.36], [2.551, 7.835, 2.609], [5.371, 0.558, 5.6], [8.415, 5.182, 3.694], [3.231, 3.629, 2.772], [4.602, 6.027, 8.121], [8.892, 2.027, 6.972]], "Ti": [[7.388, 6.7, 9.602], [5.013, 8.311, 0.532], [7.024, 6.028, 6.348]]}}, "run_times": ["a learned potential's quench at 7 K/ps in LAMMPS, 4 melts to a run, 4 runs (399 to 402 atoms): 4,140 to 4,355 s each on 4 vCPUs (AMD EPYC).", "a learned potential's quench of 6 small cells in LAMMPS (81 atoms): 371 s on 4 vCPUs (AMD EPYC).", "r²SCAN relaxation, 6 runs (78 to 81 atoms): 35 to 51 s each on 16 vCPUs (Intel Xeon).", "r²SCAN single point, 6 runs (78 to 81 atoms): 6 to 14 s each on 16 vCPUs (Intel Xeon).", "HSE06 single point, 6 runs (78 to 81 atoms): 21 to 29 s each on 16 vCPUs (Intel Xeon)."]}